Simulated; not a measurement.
{"formula": "Zr9Mo4Pd", "space_group": "P6_3/mmc", "property": "orbital make-up of the electronic states", "method": {"name": "r²SCAN, with Löwdin's projections of the states", "program": "our DFT code", "known_error": "In our tests on 61 crystals, our DFT code and VASP agreed within 0.05 eV on a centre and 1 point on a share nine times in ten, but another choice of orbitals often changes a share by 10 to 60% of itself, and typically moves a centre by 0.1 eV, or by 0.3 for an early metal's d and 0.7 for a metal's p."}, "notes": ["Our DFT code projects the states on free atoms' orbitals, made orthogonal by Löwdin's method, and our own script averages over energy, so counts and shares are approximate.", "A shell's centre is the mean energy of the middle 80% of its filled states, over all its element's atoms, and its marks are the means around their 10% and 90% points. Its count includes its share of the bonds, so a formally empty shell has one too.", "Energies are from the Fermi level, and states are counted down to −12 eV, or −17 for Zr 4d and Mo 4d. A shell may have gaps between its marks, so its centre is a mean and needn't be a level. Weight in a distant band can pull a mark far out, and the centre too.", "Densities of states are of both spins, and are converged to about 5%, except beside narrow peaks and in dips. Those at the Fermi level are averaged over about 0.1 eV, so beside a steep edge they take in its tail.", "The rest of the states lies in shells that aren't named, such as most elements' outer s, or in no orbital, as between the atoms. Most metals' empty p shells aren't projected on, so their neighbours' counts and shares take in part of that weight."], "values": {"filled_shells": {"Zr 4d": {"electrons_per_atom": 3.0, "centre_eV": -1.53, "lower_mark_eV": -3.6, "upper_mark_eV": -0.4}, "Mo 4d": {"electrons_per_atom": 5.3, "centre_eV": -2.03, "lower_mark_eV": -3.5, "upper_mark_eV": -0.6}, "Pd 4d": {"electrons_per_atom": 9.1, "centre_eV": -4.36, "lower_mark_eV": -4.5, "upper_mark_eV": -3.1}}, "states_at_the_fermi_level_per_eV_per_atom": 1.01, "mean_states_per_eV_per_atom_in_ranges_from_the_fermi_level": {"−1.5 to 0 eV": 1.21, "−0.3 to 0 eV": 0.87, "0 to 0.3 eV": 0.84, "0 to 1.5 eV": 1.06}, "shares_at_the_fermi_level_percent": {"Zr 4d": 58, "Mo 4d": 23, "Pd 4d": 1, "the rest": 18}, "states_at_the_fermi_level_per_eV_per_atom_of_its_element": {"Zr 4d": 0.91, "Mo 4d": 0.82, "Pd 4d": 0.17}}, "structure": {"cell": {"a": 8.883, "c": 8.474}, "sites": [["Zr", "6h", 0.5434, 0.0868, 0.25], ["Zr", "12k", 0.1957, 0.3914, 0.0529], ["Mo", "2a", 0, 0, 0], ["Mo", "6h", 0.8906, 0.7812, 0.25], ["Pd", "2c", "1/3", "2/3", 0.25]], "relaxed_in": "r²SCAN", "starting_structure": "a guess, made by putting other elements into another crystal's structure, and relaxing or resizing it with learned potentials"}, "ground_state": {"method": "r²SCAN", "program": "our DFT code", "energy_above_hull_meV_per_atom": 15, "magnetic_order": "none"}, "notes_on_the_results": {"notes": ["Within 1.5 eV of the Fermi level the density of states, per eV and atom and averaged over about 0.1 eV, is highest (1.71) at the upper end of that range. Within 1.5 eV of the Fermi level it is lowest (0.60) at +0.30 eV."]}, "run_times": {"this_property": ["Our DFT code, r²SCAN single point with density of states (28 atoms, 5×5×5 k-mesh, 648-point k-mesh for the density of states): 1.8 min on 16 vCPUs (Intel Xeon)."]}}